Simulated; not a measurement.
{"series": "Adsorption of butyl compounds, BuX, on Co(0001), with a full layer of H in fcc hollows", "what_changes": "the head group X", "about": "These values are gathered from the members' own records, and the series may have further members that aren't given here. A pair of members is compared in the methods that have both. The methods disagree on it if two put it in opposite orders, each by more than any stated margin, and it's otherwise too close to tell if one is within that margin. Signs are counted likewise. A percentage is null where the mean size is within the margin. Agreement between methods doesn't show that they're right.", "quantities": [{"quantity": "adsorption energy, in eV", "methods_and_checks": ["Plane-wave PAW DFT, with one adsorbate in a periodic slab's cell. A learned potential proposed the poses, r²SCAN+rVV10 relaxed the best, and the other functionals took its lowest structure, which they relaxed again on metals and left as it was elsewhere, so another form may be lower in them. Each value is for the lowest structure found in which the adsorbate stays whole, counted from the clean slab and the free adsorbate, and is negative for binding. A member that reacted in every start, or in effect in its lowest structure, is missing. Reactions weren't searched for and no barrier was calculated, so a member with no remark on a lower product may be only metastable too. Members can also differ in their cell, as each one's coverage shows, and unlike surfaces in their slab's thickness and in how fully they're ended."], "members": [{"member": "BuNH2", "note": "1.2 per nm²; N bonded to the surface's Co at 2.36 Å; its class is unchecked against measurements", "r²SCAN+rVV10": -0.59, "rev-vdW-DF2": -0.5, "vdW-DF2": -0.47}, {"member": "BuOH", "note": "1.2 per nm²; no bond to the surface; its class is unchecked against measurements", "r²SCAN+rVV10": -0.51, "rev-vdW-DF2": -0.45, "vdW-DF2": -0.43}, {"member": "BuSH", "note": "1.2 per nm²; no bond to the surface; its class is unchecked against measurements", "r²SCAN+rVV10": -0.58, "rev-vdW-DF2": -0.53, "vdW-DF2": -0.51}], "agreement": {"margin": 0.05, "rev-vdW-DF2 against r²SCAN+rVV10": {"on_each_member's_sign": {"agree": 3, "disagree": 0}, "on_each_pair's_order": {"agree": 1, "disagree": 0, "too_close_to_tell": 2}, "mean_difference": 0.0667, "mean_absolute_difference_as_percent_of_the_mean_size": 11.9, "mean_absolute_difference_in_changes_between_members_as_percent_of_their_mean_size": 50.0}, "vdW-DF2 against r²SCAN+rVV10": {"on_each_member's_sign": {"agree": 3, "disagree": 0}, "on_each_pair's_order": {"agree": 1, "disagree": 0, "too_close_to_tell": 2}, "mean_difference": 0.09, "mean_absolute_difference_as_percent_of_the_mean_size": 16.1, "mean_absolute_difference_in_changes_between_members_as_percent_of_their_mean_size": 62.5}}}]}